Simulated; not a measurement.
{"formula": "Ba3YScS6", "space_group": "R-3c", "property": "surface energy and band edges", "of": {"face": "(1 0 -1 1)", "terminations": ["S, with Sc at 0.33 Å beneath it as cut", "S, with Ba at 0.30 Å beneath it as cut"]}, "method": {"name": "r²SCAN+rVV10 on a slab", "program": "dft"}, "notes": ["The cut breaks 14.4 Ba–S (3.15 to 3.32 Å), 2.9 Sc–S (2.59 Å) and 1.4 Y–S (2.76 Å) bonds per nm², for the two new faces together.", "The slab's two sides differ, so its energy and stress are their means, and any pair of numbers is in the order of the terminations.", "The slab is bare and stoichiometric. A learned potential (PET-OMat) chose its cut.", "The remaining notes are on the crystal's structure and ground state.", "The gap in r²SCAN+rVV10 is typically 20 to 30% too narrow, by our tests."], "caution": "Some of these results are doubtful; see the notes after them.", "structure": {"cell": {"a": 12.074, "c": 13.773}, "sites": [["Ba", "18e", 0.377, 0, 0.25], ["Y", "6a", 0, 0, 0.25], ["Sc", "6b", 0, 0, 0], ["S", "36f", 0.0244, 0.1798, 0.3847]], "relaxed_in": "r²SCAN+rVV10", "starting_structure": "a guess, made by putting other elements into another crystal's structure, and relaxing or resizing it with learned potentials", "slab": {"atoms": 66, "thickness_A": 25.0, "surface_cell": {"a": 8.35, "b": 8.35, "gamma": 92.6}}}, "values": {"mean_surface_energy_J_per_m2": null, "ionisation_energy_eV": null, "electron_affinity_eV": null}, "ground_state": {"method": "r²SCAN+rVV10", "program": "dft", "energy_above_hull_meV_per_atom": 0, "magnetic_order": "none"}, "notes_on_the_results": {"notes": ["As cut, the slab has an electric field inside, from a polar cut or from charge that passes between its sides, and it wasn't relaxed. Another termination of this face needn't have one. Such a field tilts a slab's levels, and makes its energy depend on its thickness. So its figures are unreliable, and none is given as a value."], "on_the_method": {"known_error": "None applies, since it gives no value."}}, "run_times": {"this_property": ["The learned potential PET-OMat, first guess at the structure, which DFT may not use (22 atoms): 9 s on 4 vCPUs (AMD EPYC).", "The learned potential PET-OMat, screening and relaxations of candidate slabs, 6 runs: from 53 s (at most 128 atoms, 1 face) to 3.6 min (at most 128 atoms, 12 faces) on 16 vCPUs, summing to 15 min.", "r²SCAN+rVV10 relaxation in a fixed cell, 6 runs (4 k-points, cell with vacuum): from 21 s (44 atoms, 4 steps) to 1.7 min (110 atoms, 6 steps) on 16 vCPUs (AMD EPYC), summing to 4.6 min.", "r²SCAN+rVV10 single point, 22 runs: from 11 s (44 atoms, 2 k-points, cell with vacuum) to 6.5 min (110 atoms, 25 k-points, cell with vacuum) on 16 vCPUs (AMD EPYC), summing to 31 min.", "r²SCAN+rVV10 single point, 5 runs (22 atoms): from 19 s (3×3×3 k-mesh) to 32 s (32 k-points) on 4 vCPUs, summing to 2.0 min.", "r²SCAN+rVV10 single point with band energies, 3 runs (cell with vacuum): from 65 s (66 atoms, 6 k-points, bands at 17 k-points) to 2.7 min (110 atoms, 4 k-points, bands at 14 k-points) on 16 vCPUs (AMD EPYC), summing to 5.2 min.", "r²SCAN+rVV10 single point with band energies (22 atoms, 3×3×3 k-mesh, bands at 1 k-point): 19 s on 4 vCPUs (AMD EPYC).", "HSE06 single point with band energies (22 atoms, 3×3×3 k-mesh, bands at 3 k-points): 40 s on 16 vCPUs (AMD EPYC).", "HSE06 single point, 3 runs (cell with vacuum): from 50 s (44 atoms, 2 k-points) to 2.2 min (66 atoms, 2 k-points) on 16 vCPUs (AMD EPYC), summing to 4.3 min.", "Together these used 16 vCPU-hours.", "These runs were for 8 cuts of its faces together."]}}